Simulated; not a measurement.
{"what": "One F atom of 5 eV hits a free sheet of graphene, along the normal, as an ion from a plasma would", "aimed_at": "a point 0.1 Å from the highest C atom", "series": "Other records change one of the energy, the projectile, the angle, the aim and the surface.", "method": "Born–Oppenheimer dynamics on r²SCAN forces from plane-wave PAW DFT in VASP, at a cutoff of 400 eV, with the PAW files C_GW_new and F_GW_new, the Γ point, Gaussian smearing of 0.2 eV and no dipole correction. Our script moved the atoms by velocity Verlet, with a varying time step. The slab was relaxed in r²SCAN, to forces of 0.03 eV/Å, and starts at rest, with no thermal or zero-point motion. The F arrives as a neutral atom with 5 eV far from the surface, and stands for an ion that has been neutralised on its way in. It starts spin-polarised, and the total spin is free to change. Atoms over 7.9 Å to the side of the first contact have a weak friction, which takes up what would have spread sideways, unless the projectile has touched them or they're off their sites. Spin-polarised states are tried as atoms come loose. They're also tried every 70 steps while a bond is broken. From 26 fs on, up to 32 more trials come every four steps while a recoil of B, C, N, O, S, Se, Mo or W that has been torn from its bonds has no moment, or has come back with a high spin (when a lower one is tried), and up to 20 of them every ten steps while a bond is broken and there's no spin. A torn recoil counts as loose. If a trial's state is lower, and the atom or group that gains the moment is loose, that gets the difference back as motion, having been pulled back by too high a state. Otherwise the difference is lost. Whatever comes clear of the slab is taken out of the cell, and its energy is corrected for the rest of its way by calculating it and the slab apart. The run ends 60 fs after the last atom had 1 eV or was on its way out, or at a limit of time or steps. It goes on for up to 510 fs after the hardest collision while a halogen, or a projectile heavier than He, is driven in and most of the energy is potential, since it may then rebound. If a bond has changed, or the slab has gained or lost an atom, it's then relaxed with its back held, which is a sudden quench. In the energy's account and the table of steps, what can't get away counts as it was when taken out.", "surface": "The sheet has the bulk crystal's lattice, and hangs free. The cell is C₁₅₀, over 391 Å², and 0.0 Å thick.", "known_errors": "This is one trajectory, and no yield or mean. The first collision changes smoothly with the aim and the energy, but what leaves and what damage stays can change wholly with a shift of a few tenths of an Å, as a real surface's vibrations would bring. The surface is undamaged, where one under a plasma is soon disordered. The electrons stay in their ground state, so an ion's neutralisation energy and any heating of the electrons are left out. The usual cells' sizes and frictions were tested with the learned potential NEP89 and a ZBL repulsion, on 780 impacts of Ar at 25 to 75 eV on 13 surfaces, against cells of about 800 to 1,500 atoms, which for the amorphous ones were wider but no deeper. The projectile's fate was the same in 97%, and the energy that it kept differed by a mean 0.4% of the impact's. Where either cell lost an atom off its top, both lost as many in about 70%. The counts of broken bonds differed by 28% of their mean. The sheet has no substrate, which would stiffen it, and could catch or send back what passes through. This sort of impact hasn't been checked against measurements.", "doubts": ["Some of these results are doubtful; see the notes after them."], "depths": "Depths count down from the host's top, which is the highest atom of its own elements in the slab at rest, outside any loose molecule, and are negative above that. Bonds are judged by distance.", "first_atoms_near_the_line_of_flight_in_r²SCAN": [{"atom": "C", "depth_Å": 0.0, "off_the_line_by_Å": 0.1, "bonded_to": "3 C", "its_shortest_bond_Å": 1.42}, {"atom": "C", "depth_Å": 0.0, "off_the_line_by_Å": 1.36, "bonded_to": "3 C", "its_shortest_bond_Å": 1.42}, {"atom": "C", "depth_Å": 0.0, "off_the_line_by_Å": 1.39, "bonded_to": "3 C", "its_shortest_bond_Å": 1.42}, {"atom": "C", "depth_Å": 0.0, "off_the_line_by_Å": 1.52, "bonded_to": "3 C", "its_shortest_bond_Å": 1.42}], "outcome_in_r²SCAN": "The F is reflected, but lacks 0.37 eV along the normal to get away, and so would fall back, which wasn't followed. Nothing else leaves within 126 fs. No bond is left broken or new.", "the_trajectory_in_r²SCAN": {"fs": 126, "steps": 67, "the_projectile's_greatest_depth_Å": -1.17, "its_closest_approaches_Å": {"C": 1.1}, "what_came_clear": [{"what": "F", "through": "the top", "clear_after_fs": 66, "lacks_along_the_normal_to_get_away_eV": 0.37, "kinetic_energy_sideways_eV": 0.0, "cost_of_the_rest_of_its_way_when_taken_out_eV": 1.33}], "greatest_kinetic_energy_of_one_of_the_slab's_atoms_eV": {"C": {"in_the_trajectory": 2.89, "from_a_head-on_collision_of_two_free_atoms": 4.75}}, "where_the_energy_is_at_the_end_eV": {"the_motion_of_all_that_left": 0.97, "the_motion_of_all_that_stayed": 2.24, "potential_energy": 1.51, "taken_up_by_friction": 0.25, "lost_by_the_total's_error": 0.03}, "some_steps": {"columns": ["fs", "the projectile's depth, Å", "its kinetic energy, eV", "its nearest atom, Å", "the slab's kinetic energy, eV", "the potential energy, eV"], "rows": [[1.1, -2.96, 6.3, "C 2.96", 0.0, -1.29], [8.9, -2.33, 6.54, "C 2.32", 0.01, -1.56], [16.7, -1.7, 6.22, "C 1.65", 0.11, -1.4], [24.7, -1.19, 0.55, "C 1.10", 1.36, 3.11], [32.6, -1.29, 0.66, "C 1.68", 3.91, 0.4], [53.0, -1.93, 1.08, "C 2.94", 2.57, 1.33], [94.6, null, null, null, 2.71, 1.25]]}}, "the_hardest_collision": {"about": "The step with the greatest force on the projectile, before anything had left. Its potential energy counts from the slab at rest and the projectile far away, and is a single point in each method on r²SCAN's structures. ", "fs": 24.7, "depth_Å": -1.19, "nearest_atom": "C", "distance_Å": 1.1, "r²SCAN_force_eV_per_Å": 31.3, "the_projectile's_kinetic_energy_eV": 0.55, "potential_energy_eV": {"r²SCAN": 3.11, "r²SCAN+rVV10": 3.03, "PBEsol": 2.51, "RPBE": 3.59}, "the_methods'_spread": "1.08 eV, which is 22% of the impact's energy"}, "starting_structure": {"about": "36 atoms at and beneath the first contact, relaxed in r²SCAN. All places are in Cartesian Å, with x and y from the aim, and z from the host's top. The line of flight crosses x = y = 0 at z = 0.00.", "cell": [[-18.41, -10.629, 0.0], [0.0, -21.258, 0.0], [0.0, 0.0, 14.0]], "atoms": ["C -0.09 -0.03 0.00", "C 1.13 -0.74 0.00", "C -0.09 1.38 0.00", "C -1.32 -0.74 0.00", "C 2.36 -0.03 0.00", "C 1.13 2.09 0.00", "C 1.13 -2.16 0.00", "C -1.32 2.09 0.00", "C -1.32 -2.16 0.00", "C -2.55 -0.03 0.00", "C 2.36 1.38 0.00", "C -0.09 -2.87 0.00", "C -2.55 1.38 0.00", "C 3.59 -0.74 0.00", "C 1.13 3.51 0.00", "C 2.36 -2.87 0.00", "C -1.32 3.51 0.00", "C -2.55 -2.87 0.00", "C -3.78 -0.74 0.00", "C 3.59 2.09 0.00", "C 3.59 -2.16 0.00", "C -0.09 4.22 0.00", "C -0.09 -4.29 0.00", "C -3.78 2.09 0.00", "C -3.78 -2.16 0.00", "C 4.82 -0.03 0.00", "C 2.36 4.22 0.00", "C 2.36 -4.29 0.00", "C -2.55 4.22 0.00", "C -2.55 -4.29 0.00", "C -5.00 -0.03 0.00", "C 4.82 1.38 0.00", "C 3.59 3.51 0.00", "C 1.13 -4.99 0.00", "C -3.78 3.51 0.00", "C -1.32 -4.99 0.00"]}, "notes_on_the_results": {"doubts": ["The F that was too slow to get away was taken out all the same, so the slab afterwards lacks it."]}, "run_times": ["r²SCAN relaxation in VASP (150 atoms): 742 s on 32 vCPUs (AMD EPYC).", "single points of a free atom or molecule in VASP, in several spin states (r²SCAN) (1 atoms): 80 s on 16 vCPUs (AMD EPYC).", "a leg of a r²SCAN trajectory in VASP, 5 runs (151 atoms): 2,901 to 8,751 s each on 32 vCPUs (AMD EPYC, Intel Xeon).", "single points in VASP (r²SCAN, r²SCAN+rVV10, PBEsol, RPBE), 2 runs (150 to 151 atoms): 455 to 656 s each on 32 vCPUs (AMD EPYC, Intel Xeon).", "single points of a free atom or molecule in VASP, in several spin states (r²SCAN, r²SCAN+rVV10, PBEsol, RPBE) (1 atoms): 267 s on 16 vCPUs (AMD EPYC).", "r²SCAN single point in VASP, with Bader's charges by critic2 (150 atoms): 205 s on 32 vCPUs (AMD EPYC)."]}